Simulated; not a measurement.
{"title": "Ordered monolayers of R–PO(OH)₂ (R = butyl) on bare β-Mo₂N(001)", "method": "Plane-wave PAW DFT in VASP 6.6.1, at 0 K with no vibrations. rev-vdW-DF2 relaxed the structures, and r²SCAN+rVV10, optB88-vdW and BEEF-vdW are single points on those. The three vdW-DFs use VASP's recommended PAW datasets at 500 eV, and r²SCAN+rVV10 harder ones at 600 eV. The single points have real-space projectors, a dipole correction and on a metal a finer mesh of k-points than the relaxations. Smearing is Gaussian, of 0.15 eV on a metal and otherwise 0.03, and energies are extrapolated to none. At each density, rigid molecules with extended chains were packed from random starts, the learned potential PET-MAD-S with D3 relaxed and varied the best of those, and DFT relaxed the lowest few. The free molecule is the lowest of up to four conformers, with its chain extended. A second search on the potential began from the lowest arrangements of the heads and their protons that it had found with ethyl tails.", "known_errors": "This kind of calculation missed our marks against measured monolayers, each of which was compared at its measured density, or else at the one with the lowest energy per molecule. For 33 layers the change of work function was off by 0.5 to 0.6 eV (69 to 87%, by the functional), mostly too negative, which is about as poor as guessing one value. Only 8 of those were measured from a clean face, and there rev-vdW-DF2 was off by 0.4 eV (56%). The tilts of 22 were off by 23° (109%), mostly too large. The thicknesses of 13 were off by 18%, and the densities of 18 by 19%, both mostly too small. The energies are unchecked. A second, harder search of 55 random layers found a packing over 0.1 eV lower for 3 of them, by up to 0.3 eV (16%). It moved their changes of work function, which depend strongly on the packing, by about 0.14 eV (12%) on average, and by up to 1.6 eV. Finer k-points moved 16 layers' energies by at most 0.02 eV (0.3% on average). The layer is a perfect crystal with at most three molecules in its cell, on a flat face. So small a cell can space the heads unevenly, which overstates a layer's crowding. A real layer has disordered chains, domains and pinholes, and may rebuild the face, as thiolates do on Cu, Ag and Au by binding adatoms. The search started from the stated form of the head, with acidic protons free to move, so another form may be lower. No barrier to forming the layer, or to its falling apart, was calculated. The energies leave out the entropy that a gas loses on binding, and any solvent, so they don't by themselves say which density forms. ", "face": {"name": "bare β-Mo₂N(001)", "made": "The slab was cut from the bulk crystal, with 4 atomic layers. The lowest 2 are held at the bulk's places. The best arrangements from annealing with the learned potential PET-MAD-S were at most 0.01 eV lower in DFT. It keeps the lattice constants of r²SCAN+rVV10, and was relaxed again in each layer's own cell.", "caveat": "In r²SCAN+rVV10 this slab is slightly lower with weak magnetic moments, which may be an artefact of the functional. The values here are with no spin.", "known_error": "The values are for the face as it was prepared, unless a doubt says otherwise. "}, "molecule": {"formula": "C₄H₁₁O₃P", "smiles": "OP(=O)(O)CCCC", "R": "butyl"}, "equation": "R–PO(OH)₂ → RPO₃H* + ½ H₂", "notation": "* marks what is on the face, and a negative energy is downhill from the clean face and the gas. A tilt is from the face's normal, and the thickness runs from the clean face's highest atom to each molecule's highest, both other than H, and is averaged over the cell's molecules. The change of work function is that of the vacuum level over the face, against that under the slab.", "layers": [{"molecules_per_nm²": 3.69, "area_per_molecule_Å²": 27.1, "molecules_in_the_cell": 2, "k_points": "5×7", "energy_per_area_in_rev-vdW-DF2_eV_per_nm²": -12.9, "work_function_of_the_clean_slab_eV": {"rev-vdW-DF2": 4.13, "r²SCAN+rVV10": 3.8, "optB88-vdW": 4.15, "BEEF-vdW": 4.06}, "tilt_of_each_tail_degrees": [77, 41], "thickness_Å": 5.9, "gauche_bonds_within_the_cell's_tails": 0, "each_molecule's_bonds_to_the_face_Å": ["O–Mo 2.10, O–Mo 2.17, O–Mo 2.18", "O–Mo 2.14, O–Mo 2.16, O–Mo 2.28"], "packings_relaxed_with_the_potential": 236, "DFT's_other_packings_above_it_eV_per_molecule": [0.06, 0.17, 0.19], "doubts": ["Some of these results are doubtful; see the notes after them."], "notes_on_the_results": {"doubts": ["Protons moved as it relaxed. In each cell the molecules have given 1 to the face, where by the equation they give none. The values are of the relaxed structure."]}}], "structure_of_one_layer": {"molecules_per_nm²": 3.69, "cell_Å": [[-3.004, 9.011, 0.0], [-6.007, 0.0, 0.0], [0.0, 0.0, 36.0]], "atoms_Å": ["Mo -6.01 3.00 1.00 held", "N -1.50 1.50 1.11 held", "Mo 0.00 0.00 1.22 held", "Mo -4.51 1.50 2.97 held", "N -3.00 0.00 3.09 held", "Mo -7.51 7.51 3.20 held", "Mo -0.02 0.00 5.07", "N -4.51 7.51 5.03", "Mo -3.00 6.01 5.29", "Mo -7.47 7.55 6.93", "N -6.03 5.98 7.20", "Mo -4.44 7.43 7.10", "Mo -3.00 0.00 1.00 held", "N -7.51 7.51 1.11 held", "Mo -6.01 6.01 1.22 held", "Mo -4.51 7.51 2.97 held", "N -3.00 6.01 3.09 held", "Mo -4.51 4.51 3.20 held", "Mo -5.98 6.01 5.13", "N -1.49 4.50 5.09", "Mo -6.00 3.02 5.36", "Mo -4.62 4.37 7.10", "N -3.01 3.03 7.84", "Mo -1.72 4.56 7.16", "Mo -3.00 6.01 1.00 held", "N -4.51 4.51 1.11 held", "Mo -3.00 3.00 1.22 held", "Mo -1.50 4.51 2.97 held", "N -6.01 3.00 3.09 held", "Mo -1.50 1.50 3.20 held", "Mo -3.01 3.02 5.12", "N -4.51 1.52 5.06", "Mo -2.99 -0.01 5.29", "Mo -1.48 1.59 7.05", "N -0.00 0.04 7.12", "Mo -4.32 1.49 7.12", "O 1.40 1.35 9.27", "P 0.28 2.41 9.60", "O -1.07 1.86 9.09", "O 0.66 3.82 9.06", "C 0.11 2.54 11.39", "C -0.62 1.33 12.00", "C -2.15 1.47 12.02", "C -2.84 0.14 12.32", "H 3.01 3.01 8.87", "H -0.42 3.49 11.61", "H 1.13 2.65 11.80", "H -0.26 1.15 13.03", "H -0.37 0.43 11.42", "H -2.49 1.84 11.04", "H -2.43 2.24 12.77", "H -3.93 0.26 12.40", "H -2.64 -0.58 11.51", "H -2.48 -0.30 13.27", "O -2.17 5.25 9.16", "P -2.68 6.60 9.66", "O -4.04 7.10 9.18", "O -1.54 7.69 9.20", "C -2.64 6.55 11.46", "C -3.68 5.59 12.04", "C -3.68 5.62 13.57", "C -4.73 4.70 14.20", "H -1.70 8.69 9.38", "H -2.81 7.57 11.84", "H -1.62 6.26 11.74", "H -3.47 4.56 11.68", "H -4.68 5.85 11.66", "H -3.84 6.66 13.91", "H -2.67 5.34 13.94", "H -4.72 4.79 15.30", "H -5.74 4.96 13.85", "H -4.55 3.65 13.94"]}, "run_times": ["rev-vdW-DF2 relaxation of a molecule in VASP, with the learned potential PET-MAD-S choosing the steps, 4 runs (19 atoms): 325 to 1,616 s each on 32 vCPUs (AMD EPYC).", "single points of a molecule in VASP, in rev-vdW-DF2, optB88-vdW, BEEF-vdW (19 atoms): 177 s on 32 vCPUs (Intel Xeon).", "single points of a molecule in VASP, in r²SCAN+rVV10 (19 atoms): 283 s on 32 vCPUs (AMD EPYC).", "rev-vdW-DF2 relaxation of a molecule in VASP, with the learned potential PET-MAD-S choosing the steps (2 atoms): 160 s on 8 vCPUs (AMD EPYC).", "single points of a molecule in VASP, in rev-vdW-DF2, optB88-vdW, BEEF-vdW (2 atoms): 206 s on 8 vCPUs (AMD EPYC).", "single points of a molecule in VASP, in r²SCAN+rVV10 (2 atoms): 183 s on 8 vCPUs (AMD EPYC).", "search over packings with the learned potential PET-MAD-S and D3, 6 runs (60 to 72 atoms): 715 to 1,333 s each on 32 vCPUs (AMD EPYC).", "rev-vdW-DF2 relaxation in VASP, with the learned potential PET-MAD-S choosing the steps, 4 runs (72 atoms): 1,804 to 4,650 s each on 32 vCPUs (AMD EPYC).", "rev-vdW-DF2 relaxation in VASP, with the learned potential PET-MAD-S choosing the steps, 2 runs (36 atoms): 2,650 to 5,039 s each on 16 vCPUs (AMD EPYC).", "single points in VASP, in rev-vdW-DF2, optB88-vdW, BEEF-vdW (72 atoms): 2,365 s on 32 vCPUs (AMD EPYC).", "single points in VASP, in r²SCAN+rVV10, 2 runs (36 to 72 atoms): 4,458 to 5,450 s each on 32 vCPUs (AMD EPYC).", "single points in VASP, in rev-vdW-DF2, with spin (72 atoms): 1,258 s on 32 vCPUs (AMD EPYC).", "single points in VASP, in rev-vdW-DF2, optB88-vdW, BEEF-vdW (36 atoms): 4,224 s on 16 vCPUs (AMD EPYC)."]}